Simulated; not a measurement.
{"title": "Diffusion of Na through Ni₃Si, as an interstitial", "series": ["Guests in Ni₃Si, between the sites", "Na in silicides, between the sites"], "method": "Plane-wave PAW DFT in our DFT code, in a neutral periodic cell of the ideal crystal, of fixed size, at 0 K, with no zero-point energy or spin–orbit coupling. The learned potential PET-MAD-S 1.6 proposed starting structures, and gives none of the values. r²SCAN relaxed them with quicker settings: a 2×2×2 k-mesh, a smearing of 0.2 eV, coarser grids, larger cores for a host's late metals, and plane waves that fade out around 390 eV. r²SCAN's energies are single points at those structures, on a 7×7×7 mesh (interpolated from a coarser one) with that cutoff at 510 eV and a search for lower electronic and magnetic states, and are extrapolated from a smearing of 0.1 eV to none. PBEsol, RPBE and optB86b-vdW gave single points on the coarse mesh, with spin only where r²SCAN has moments and with those structures stretched to each one's own lattice, and take r²SCAN's correction for the mesh.", "search": "The potential found 13 forms and tried 115 paths between them. r²SCAN then made 38 relaxations, screened the saddles that could matter by single points, and made 34 climbing-image elastic bands, from bent starts. No saddle's vibrations were calculated. The search lets the guest push out a host atom that stays near, but adds no other defect to the ideal crystal. This is diffusion through the perfect lattice, while in a real film grain boundaries are often much faster.", "definitions": "The migration barrier is the highest saddle of the lowest path found on which the guest can travel without end, over the defect's lowest form. The highest saddle over the guest's own element is the solution energy plus the barrier. The guest comes from body-centred cubic Na. A relaxation volume is by how much the defect would swell a free crystal, and directions are on the conventional cell's three axes.", "known_errors": "Interstitials' barriers in compounds haven't been checked against measurements. In tests, a final mesh 1.6 times as dense moved 9 barriers by 0.01 eV on average (0.4% of their size, and 0.03 eV at most), and 21 vacancies' formation energies by 0.03 eV on average (1.4% of their size, and 0.13 eV at most). Cells of twice the size moved 14 barriers by 0.09 eV on average (3.0% of their size, and 0.39 eV at most), and 12 vacancies' formation energies by 0.07 eV on average (2.3% of their size, and 0.29 eV at most). VASP in our DFT code's place moved 7 barriers by 0.01 eV on average (0.3% of their size, and 0.02 eV at most), and 4 vacancies' formation energies by 0.01 eV on average (0.3% of their size, and 0.02 eV at most). The search can miss a lower path or form. Of 53 routes that a test searched again, twice as hard and with other potentials, 4 ended with a saddle or a resting form over 0.1 eV lower, and 2 with one that much higher, by up to 23% of the barrier. ", "host": {"name": "Ni₃Si", "structure": "Cu₃Au type", "space_group": "Pm-3m (221)", "r²SCAN lattice constants, Å": [3.464, 3.464, 3.464], "r²SCAN bulk modulus, GPa": 240, "supercell": "108 sites, at least 10.39 Å from their images", "formation energy, eV per atom": {"r²SCAN": -0.43, "PBEsol": -0.53, "RPBE": -0.43, "optB86b-vdW": -0.45}, "r²SCAN mean Bader charges, e": {"Ni": -0.16, "Si": 0.47}, "r²SCAN chemical potentials, in eV from the pure elements'": {"Ni-rich": {"Ni": 0.0, "Si": -1.74}, "Si-rich": {"Ni": -0.58, "Si": 0.0}}}, "values": {"migration barrier, eV": {"r²SCAN": 1.67, "PBEsol": 1.64, "RPBE": 1.56, "optB86b-vdW": 1.58}, "solution energy, eV": {"r²SCAN": 6.2, "PBEsol": 6.27, "RPBE": 5.57, "optB86b-vdW": 5.64}, "highest saddle over the guest's own element, eV": {"r²SCAN": 7.87, "PBEsol": 7.91, "RPBE": 7.13, "optB86b-vdW": 7.23}, "directions": "That barrier is for travel in all three dimensions.", "agreement": "r²SCAN, PBEsol, RPBE and optB86b-vdW put the migration barrier from 1.56 to 1.67 eV, a spread of 7% of r²SCAN's value."}, "rates": {"about": "Each is log₁₀ of a rate in s⁻¹, as ν exp(−E/kT) with that functional's energy. ν is 4 THz, the frequency in a sine-shaped well of the limiting hop's r²SCAN height, length and mass. That leaves out the entropy and the number of equivalent hops, which can add two or more decades, and an error of 0.1 eV is 0.75 decades at 400 °C.", "one interstitial's passages over the highest saddle": {"100 °C": {"r²SCAN": -10.0, "PBEsol": -9.6, "RPBE": -8.4, "optB86b-vdW": -8.8}, "400 °C": {"r²SCAN": 0.1, "PBEsol": 0.3, "RPBE": 0.9, "optB86b-vdW": 0.7}, "800 °C": {"r²SCAN": 4.7, "PBEsol": 4.9, "RPBE": 5.3, "optB86b-vdW": 5.2}}}, "the lowest form, in r²SCAN": {"form": "The guest is on a site of Ni, 0.11 Å from its centre. Empty or shared site: Ni (2.3 Å from the guest). An atom of Ni (2.6 Å from the guest) lies off the sites, 2.05 Å from an atom of Ni. An atom of Ni (2.6 Å from the guest) lies off the sites, 2.05 Å from an atom of Ni.", "guest's nearest atoms' distances, Å": {"Ni": [2.54, 2.55, 2.55, 2.55, 2.56, 2.56, 2.57, 2.57, 2.58, 3.3], "Si": [2.65, 2.65, 2.65, 2.65]}, "guest's Bader charge, e": 0.74, "guest's Bader volume, Å³": 5.9, "guest's moment, μB": 0.0, "relaxation volume, Å³": 25.8, "atoms around the guest (x y z from it, Å)": "Ni 0.00 1.89 -1.70; Ni 0.00 -1.71 1.89; Ni -1.86 -1.71 0.38; Ni 1.86 -1.71 0.38; Ni 1.76 1.86 0.06; Ni -1.76 1.86 0.06; Ni -1.03 -1.66 -1.67; Ni 1.03 -1.66 -1.67; Ni 0.00 1.83 1.81; Si -1.93 0.32 -1.78; Si 1.93 0.32 -1.78; Si -1.84 0.09 1.91; Si 1.84 0.09 1.91; Ni 0.00 0.04 -3.30; Ni 0.00 -3.33 0.01; Ni -3.44 0.10 0.08; Ni 3.44 0.10 0.08; Ni 0.00 0.08 3.48"}, "the highest saddle, in r²SCAN": {"on a hop in which": "an atom of Ni moves 2.04 Å, the guest moves 1.48 Å and an atom of Ni moves 1.08 Å", "guest's nearest atoms' distances, Å": {"Ni": [2.06, 2.11, 2.22, 2.59, 2.59], "Si": [2.27, 2.63]}, "guest's Bader charge, e": 0.71, "guest's Bader volume, Å³": 5.5, "guest's moment, μB": 0.0, "relaxation volume, Å³": 25.6, "atoms around the guest (x y z from it, Å)": "Ni -1.00 1.67 -0.69; Ni 1.61 -1.16 -0.72; Ni 1.42 1.00 1.38; Si -0.92 -1.30 1.61; Ni 1.02 0.78 -2.24; Ni -2.36 -0.95 -0.48; Si -0.70 -1.03 -2.32; Ni -0.63 -2.60 -0.48; Ni -2.42 0.76 1.22; Ni 1.17 2.56 -0.51; Si -0.63 2.53 1.35; Ni 2.86 0.87 -0.56; Ni -0.66 0.72 2.88; Ni 1.03 -2.68 1.23; Si 2.78 -0.98 1.28; Ni 1.03 -0.97 2.92; Ni -2.49 0.75 -2.23"}, "path": {"about": "Energies here are r²SCAN's with the quicker settings, over form A, which is the lowest with the final ones. These hops can be repeated without end, and each round advances the guest by 2.0 Å along [1 1 1] on average.", "forms": {"A": {"energy, eV": 0.0, "form": "The guest is on a site of Ni, 0.11 Å from its centre. Empty or shared site: Ni (2.3 Å from the guest). An atom of Ni (2.6 Å from the guest) lies off the sites, 2.05 Å from an atom of Ni. An atom of Ni (2.6 Å from the guest) lies off the sites, 2.05 Å from an atom of Ni."}, "B": {"energy, eV": 0.44, "form": "The guest is on a site of Ni, 0.03 Å from its centre. Empty or shared site: Ni (3.4 Å from the guest). An atom of Ni (2.4 Å from the guest) lies off the sites, 2.04 Å from an atom of Ni. An atom of Ni (4.4 Å from the guest) lies off the sites, 2.04 Å from an atom of Ni."}, "C": {"energy, eV": 1.56, "form": "The guest lies off the sites, 1.46 Å from the nearest."}}, "hops": [{"from": "A", "to": "B", "in which": "an atom of Ni moves 1.9 Å, an atom of Ni moves 1.89 Å, an atom of Ni moves 1.01 Å and an atom of Ni moves 1.01 Å", "top, eV": 1.63}, {"from": "B", "to": "C", "in which": "an atom of Ni moves 2.04 Å, the guest moves 1.48 Å and an atom of Ni moves 1.08 Å", "top, eV": 1.64}, {"from": "C", "to": "B", "in which": "an atom of Ni moves 2.04 Å, the guest moves 1.48 Å and an atom of Ni moves 1.08 Å", "top, eV": 1.64}, {"from": "B", "to": "A", "in which": "an atom of Ni moves 1.9 Å, an atom of Ni moves 1.89 Å, an atom of Ni moves 1.01 Å and an atom of Ni moves 1.01 Å", "top, eV": 1.63}]}, "run_times": ["r²SCAN relaxation of the perfect supercell, in our DFT code (108 atoms): 38 s on 16 vCPUs (AMD EPYC).", "r²SCAN single points at the full cutoff, on the fine mesh with a search for lower electronic states, and on the coarse mesh, in our DFT code, 5 runs (108 to 109 atoms): 54 to 80 s each on one H100.", "single points in PBEsol, RPBE, optB86b-vdW, in our DFT code, 2 runs (108 to 109 atoms): 28 to 65 s each on one H100.", "relaxations of a reference crystal or molecule in each functional, in our DFT code, 8 runs (1 to 8 atoms): 6 to 20 s each on 8 vCPUs (AMD EPYC).", "a search for forms and paths with the learned potential PET-MAD-S 1.6, which only proposes structures (109 atoms): 5,371 s on 8 vCPUs (AMD EPYC).", "a stretch of the search for the lowest path, which is many r²SCAN relaxations and elastic bands, in our DFT code (109 atoms): 703 s on one H100."]}